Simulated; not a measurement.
{"material": "Fm-3m MgO(100) on I4/mmm Sr₄As₂O(001)", "family": "junctions of semiconductors and insulators", "design": {"substrate": "Sr4As2O", "film": "MgO", "fit": 1}, "method": "One abrupt interface between two stoichiometric slabs in vacuum, at 0 K, with the film strained to the substrate. Indices are on the axes of each space group's standard setting. Each crystal was relaxed beforehand in r²SCAN+rVV10 in VASP. The learned potential PET-MAD ranked its faces and endings, and with D3 chose the arrangement, and but for magnetic metals and some other magnets set the film's thinning and inner displacements and each slab's far face, which DFT holds as they are. r²SCAN+rVV10 in our DFT code (PAW, 480 eV, dipole correction) relaxed up to 6 Å on each side of the interface, and the same atoms of each slab alone, for up to three pairs of endings. The values are those of the pair with the highest work of separation less the cost of its two cuts, which is the potential's less what the bare slabs gain in DFT. Band edges are those of the unstrained bulk crystals in HSE06, plus any spin–orbit shift from r²SCAN in VASP, lined up by the atoms' potentials in each slab's middle, and followed to the interface along any field there.", "check_against_measurements": {"summary": "The valence offsets were compared with published measurements on 103 pairs, whatever face was measured, and the conduction offsets on 40, many of them derived from measured gaps. They were 0.91 and 0.93 eV off (root mean square). Half of the valence offsets were within 0.38 eV, but 19 missed by over 1 eV, and the worst by 3.9 eV. Sorted afterwards, those with a face that is said to be made neutral by a partly filled plane, or with a warning of a field, did no better than predicting no change, and those with a gap of over 6 eV were about 1.2 eV off. The work and the dipole are unchecked. About a fifth of the library was added after this comparison: most of its magnets, ordered alloys and semimetals, every crystal of over 24 atoms, and those with Pr, Nd or a noble gas.", "properties": {"valence offset": {"bar": "missed, with a mean error in a change of 0.92 eV, against a bar of 0.35 and 1.76 for predicting no change", "least_change_taken_as_resolved": "0.95 eV"}, "conduction offset": {"bar": "missed, with a mean error in a change of 0.70 eV, against a bar of 0.35 and 1.42 for predicting no change", "least_change_taken_as_resolved": "0.95 eV"}}}, "known_limit": "Our DFT code often warns that a k-mesh, which is shifted off Γ, lacks the crystal's symmetry. For 107 bulk crystals with that warning, the HSE06 gaps were within 0.1 eV of VASP's. Its effect on the slabs is untested.", "warnings": ["Nothing tests how far the two crystals would react in time, or whether this interface could be grown. Other faces, endings or oxygen contents can give very different values."], "substrate": {"formula": "Sr4As2O", "space_group": "I4/mmm", "lattice_lengths_A": [4.839, 4.839, 16.302], "face": "(001)", "cells_in_the_ending": 1, "outer_planes_before_relaxing": "Sr, As at 0.6 Å, Sr₂O at 2.8 Å", "on_the_relaxed_bare_face": "each element's outermost atom lies at a depth of 0.0 Å for Sr, 0.5 Å for As and 2.6 Å for O", "hse06_gap_eV": 1.75, "r2scan_rvv10_gap_without_spin_orbit_coupling_eV": 1.52, "spin_orbit_coupling_included": true, "bare_ionisation_energy_eV": 3.78, "bare_electron_affinity_eV": 2.03}, "film": {"formula": "MgO", "space_group": "Fm-3m", "lattice_lengths_A": [4.185, 4.185, 4.185], "face": "(100)", "cells_in_the_ending": 1, "outer_planes_before_relaxing": "MgO, MgO at 2.1 Å", "on_the_relaxed_bare_face": "each element's outermost atom lies at a depth of 0.0 Å for O and 0.0 Å for Mg", "note": "The lattice lengths are the unstrained crystal's, and the bare levels the strained film's.", "hse06_gap_eV": 6.69, "r2scan_rvv10_gap_without_spin_orbit_coupling_eV": 5.78, "spin_orbit_coupling_included": false, "bare_ionisation_energy_eV": 6.42, "bare_electron_affinity_eV": -0.27}, "fit": "5 cells of MgO(100) on 2 of Sr₄As₂O(001), with [031] along [1-10], in 46.8 Å² and 132 atoms; the film is strained by +3.4% and +3.4% in the plane and −1.6% along its normal", "values": {"valence_offset_eV": -3.03, "conduction_offset_eV": 1.91, "work_of_separation_J_per_m2": 0.58, "shortest_distance_across_A": 2.62, "interface_dipole_eV": -0.39, "alignment": "straddling (type I), with the lower conduction edge in Sr₄As₂O and the higher valence edge in Sr₄As₂O"}, "standard_errors": {}, "definitions": {"valence_offset_eV": "The film's valence edge less the substrate's.", "conduction_offset_eV": "The film's conduction edge less the substrate's.", "work_of_separation_J_per_m2": "The energy to part the interface into two relaxed slabs, with the film still strained.", "shortest_distance_across_A": "The shortest distance between an atom of the substrate and one of the film.", "interface_dipole_eV": "How far joining raises the film's levels against the substrate's, from where a common vacuum level puts them."}, "search": ["the learned potential PET-MAD, with D3's dispersion, relaxed 32 placings, and has a work of separation of 0.64 J/m² for this one", "Sr₄As₂O ends, before relaxing and in one cell of its face, in Sr, As at 0.6 Å, Sr₂O at 2.8 Å", "MgO ends, before relaxing and in one cell of its face, in MgO, MgO at 2.1 Å"], "other_endings": [], "bonding": "shortest distance across 2.62 Å (O–Sr, the film's atom first); contacts within 1.17 times their covalent radii and 0.7 Å of both atoms' shortest: O–Sr 4.3 per nm² at 2.62 Å, Mg–Sr 4.3 per nm² at 3.17 Å", "structure": {"cell_A": [[4.839, 4.839, 0.0], [-4.839, 4.839, 0.0], [0.0, 0.0, 56.0]], "symbols": "Sr As Sr Sr O As Sr Sr As Sr Sr O As Sr Sr As Sr Sr O As Sr Sr As Sr Sr O As Sr Sr As Sr Sr O As Sr Sr As Sr Sr O As Sr Mg O Mg O Mg O Mg O Mg O Mg O Mg O Mg O Mg O Mg O Mg O Mg O Mg O Mg O Mg O Mg O Mg O Mg O Mg O Mg O Mg O Mg O Mg O Mg O Mg O Mg O Mg O Mg O Mg O Mg O Mg O Mg O Mg O Mg O Mg O Mg O Mg O Mg O Mg O Mg O Mg O Mg O Mg O Mg O Mg O", "substrate_atoms": 42, "positions_from_the_learned_potential_A": [[0.0, 0.01, 7.52], [-2.42, 7.25, 8.06], [-2.42, 4.84, 10.25], [-0.0, 2.42, 10.26], [-0.0, 9.68, 10.13], [2.42, 2.42, 12.51], [4.84, 4.84, 13.12], [2.42, 2.42, 15.62], [0.0, 0.0, 16.23], [0.0, 2.42, 18.45], [-2.42, 4.84, 18.45], [2.42, 2.42, 18.45], [0.0, 0.0, 20.66], [2.42, 2.42, 21.27], [0.0, 0.0, 23.77], [2.42, 2.42, 24.38], [-2.42, 4.85, 26.47], [-0.02, 2.42, 26.54], [0.01, 0.01, 26.66], [-2.38, 7.18, 28.87], [-4.55, 4.97, 29.3], [0.0, 4.85, 7.52], [2.42, 7.25, 8.06], [2.42, 4.84, 10.25], [-0.0, 7.26, 10.26], [-0.0, 4.84, 10.13], [2.42, 7.26, 12.51], [-0.0, 4.84, 13.12], [-2.42, 2.42, 15.62], [-0.0, 4.84, 16.23], [-0.0, 7.26, 18.45], [2.42, 4.84, 18.45], [2.42, 7.26, 18.45], [-0.0, 4.84, 20.66], [2.42, 7.26, 21.27], [0.0, 4.84, 23.77], [2.42, 7.26, 24.38], [2.42, 4.82, 26.75], [0.02, 7.25, 26.66], [-0.0, 4.82, 26.65], [-2.45, 2.49, 28.87], [-0.29, 4.69, 29.3], [0.0, 2.4, 48.45], [-3.87, 5.3, 48.48], [-3.87, 5.3, 46.4], [-0.0, 2.39, 46.38], [-2.9, 3.36, 44.34], [-3.87, 5.3, 44.33], [-3.87, 5.3, 42.28], [-1.93, 6.26, 42.28], [0.0, 2.39, 40.22], [-3.87, 5.3, 40.22], [-3.87, 5.3, 38.16], [3.87, 4.33, 38.16], [0.0, 2.39, 36.1], [-3.86, 5.3, 36.1], [-3.85, 5.27, 34.0], [0.0, 2.39, 34.05], [0.0, 2.4, 32.0], [-3.96, 5.27, 31.82], [-1.93, 6.27, 48.45], [-0.97, 4.33, 48.48], [-0.97, 4.33, 46.4], [-1.94, 6.26, 46.38], [-0.0, 2.39, 44.34], [-0.97, 4.33, 44.33], [-0.97, 4.33, 42.28], [0.97, 5.3, 42.28], [-1.93, 6.26, 40.22], [-0.97, 4.33, 40.22], [-0.97, 4.33, 38.16], [-2.9, 3.36, 38.16], [-1.94, 6.25, 36.09], [-0.97, 4.33, 36.1], [-0.99, 4.36, 34.0], [-1.96, 6.25, 34.0], [-1.96, 6.38, 31.8], [-0.88, 4.36, 31.82], [3.87, 4.33, 48.45], [0.0, 7.23, 48.48], [0.0, 7.23, 46.4], [3.87, 4.33, 46.38], [0.97, 5.3, 44.34], [0.0, 7.23, 44.33], [0.0, 7.23, 42.28], [-2.9, 3.36, 42.28], [3.87, 4.33, 40.22], [0.0, 7.23, 40.22], [0.0, 7.23, 38.16], [-1.93, 6.26, 38.16], [3.88, 4.33, 36.11], [0.0, 7.23, 36.11], [0.0, 7.23, 34.04], [3.89, 4.32, 34.09], [3.8, 4.29, 32.1], [0.0, 7.23, 31.98], [-2.9, 3.36, 48.45], [2.9, 6.27, 48.48], [2.91, 6.27, 46.4], [-2.9, 3.36, 46.38], [3.87, 4.33, 44.34], [2.9, 6.26, 44.33], [2.91, 6.26, 42.28], [0.0, 2.39, 42.28], [-2.9, 3.36, 40.22], [2.91, 6.26, 40.22], [2.91, 6.26, 38.16], [0.97, 5.3, 38.16], [-2.9, 3.37, 36.09], [2.91, 6.27, 36.12], [2.92, 6.29, 34.08], [-2.88, 3.38, 34.0], [-2.88, 3.25, 31.79], [2.94, 6.22, 32.07], [0.97, 5.3, 48.45], [1.94, 3.36, 48.48], [1.94, 3.36, 46.4], [0.97, 5.3, 46.38], [-1.94, 6.26, 44.34], [1.94, 3.36, 44.33], [1.94, 3.36, 42.28], [3.87, 4.33, 42.28], [0.97, 5.3, 40.22], [1.94, 3.36, 40.22], [1.94, 3.36, 38.16], [0.0, 2.39, 38.16], [0.96, 5.3, 36.11], [1.94, 3.35, 36.11], [1.92, 3.34, 34.08], [0.95, 5.31, 34.1], [1.04, 5.33, 32.11], [1.9, 3.41, 32.08]], "relaxed_positions_A": [[0.0, 0.01, 7.52], [-2.42, 7.25, 8.06], [-2.42, 4.84, 10.25], [-0.0, 2.42, 10.26], [-0.0, 9.68, 10.13], [2.42, 2.42, 12.51], [4.84, 4.84, 13.12], [2.42, 2.42, 15.62], [0.0, 0.0, 16.23], [0.0, 2.42, 18.45], [-2.42, 4.84, 18.45], [2.42, 2.42, 18.45], [0.0, 0.0, 20.66], [2.42, 2.42, 21.27], [0.0, 0.0, 23.77], [2.42, 2.42, 24.38], [-2.42, 4.84, 26.47], [-0.01, 2.42, 26.57], [0.0, 0.01, 26.62], [-2.4, 7.18, 28.83], [-4.57, 4.92, 29.31], [0.0, 4.85, 7.52], [2.42, 7.25, 8.06], [2.42, 4.84, 10.25], [-0.0, 7.26, 10.26], [-0.0, 4.84, 10.13], [2.42, 7.26, 12.51], [0.0, 4.84, 13.12], [-2.42, 2.42, 15.62], [0.0, 4.84, 16.23], [0.0, 7.26, 18.45], [2.42, 4.84, 18.45], [2.42, 7.26, 18.45], [0.0, 4.84, 20.66], [2.42, 7.26, 21.27], [0.0, 4.84, 23.77], [2.42, 7.26, 24.38], [2.42, 4.83, 26.73], [0.01, 7.26, 26.63], [-0.0, 4.83, 26.62], [-2.44, 2.49, 28.83], [-0.26, 4.74, 29.32], [0.0, 2.4, 48.49], [-3.87, 5.3, 48.51], [-3.87, 5.3, 46.44], [-0.0, 2.4, 46.42], [-2.91, 3.37, 44.38], [-3.87, 5.3, 44.36], [-3.87, 5.3, 42.31], [-1.93, 6.27, 42.31], [0.0, 2.4, 40.26], [-3.87, 5.3, 40.26], [-3.87, 5.3, 38.2], [3.87, 4.33, 38.2], [0.0, 2.4, 36.14], [-3.86, 5.3, 36.12], [-3.85, 5.28, 34.03], [0.0, 2.4, 34.07], [0.0, 2.4, 32.03], [-3.96, 5.27, 31.83], [-1.94, 6.27, 48.49], [-0.97, 4.33, 48.51], [-0.97, 4.34, 46.44], [-1.94, 6.27, 46.42], [-0.0, 2.4, 44.38], [-0.97, 4.33, 44.36], [-0.97, 4.33, 42.31], [0.97, 5.3, 42.31], [-1.93, 6.27, 40.26], [-0.97, 4.33, 40.26], [-0.97, 4.33, 38.2], [-2.9, 3.37, 38.2], [-1.94, 6.26, 36.13], [-0.97, 4.33, 36.12], [-0.99, 4.36, 34.03], [-1.95, 6.25, 34.02], [-1.96, 6.38, 31.86], [-0.88, 4.37, 31.84], [3.87, 4.34, 48.49], [-0.0, 7.24, 48.51], [0.0, 7.24, 46.44], [3.87, 4.33, 46.42], [0.97, 5.3, 44.38], [-0.0, 7.24, 44.36], [0.0, 7.24, 42.31], [-2.9, 3.37, 42.31], [3.87, 4.33, 40.26], [0.0, 7.24, 40.26], [0.0, 7.24, 38.2], [-1.93, 6.27, 38.2], [3.88, 4.33, 36.14], [0.0, 7.24, 36.13], [0.0, 7.24, 34.07], [3.89, 4.32, 34.12], [3.8, 4.3, 32.14], [0.0, 7.24, 32.0], [-2.9, 3.37, 48.49], [2.9, 6.27, 48.51], [2.9, 6.27, 46.44], [-2.91, 3.37, 46.42], [3.87, 4.33, 44.38], [2.9, 6.27, 44.36], [2.9, 6.27, 42.31], [0.0, 2.4, 42.31], [-2.9, 3.37, 40.26], [2.9, 6.27, 40.26], [2.9, 6.27, 38.2], [0.97, 5.3, 38.2], [-2.9, 3.38, 36.13], [2.91, 6.28, 36.14], [2.92, 6.29, 34.11], [-2.88, 3.38, 34.02], [-2.88, 3.25, 31.85], [2.93, 6.22, 32.09], [0.97, 5.3, 48.49], [1.94, 3.37, 48.51], [1.94, 3.37, 46.44], [0.97, 5.3, 46.42], [-1.94, 6.27, 44.38], [1.93, 3.37, 44.36], [1.94, 3.37, 42.31], [3.87, 4.33, 42.31], [0.97, 5.3, 40.26], [1.94, 3.37, 40.26], [1.94, 3.37, 38.2], [0.0, 2.4, 38.2], [0.96, 5.3, 36.14], [1.94, 3.36, 36.14], [1.92, 3.34, 34.11], [0.95, 5.31, 34.12], [1.05, 5.33, 32.14], [1.91, 3.41, 32.09]], "largest_force_eV_per_A": 0.049}, "run_times": ["structure search with the learned potential PET-MAD and D3 (132 atoms): 135 s on 16 vCPUs (AMD EPYC).", "r²SCAN+rVV10 potentials and edges of a bulk crystal in our DFT code, 2 runs (2 to 7 atoms): 6 to 9 s each on 16 vCPUs (Intel Xeon).", "HSE06 band edges of a bulk crystal in our DFT code, 2 runs (2 to 7 atoms): 4 to 8 s each on 16 vCPUs (AMD EPYC).", "r²SCAN+rVV10 relaxation of a slab in our DFT code, 3 runs (42 to 132 atoms): 48 to 244 s each on 16 vCPUs (AMD EPYC).", "r²SCAN+rVV10 single point of a slab in our DFT code, 3 runs (42 to 132 atoms): 36 to 220 s each on 16 vCPUs (AMD EPYC)."]}